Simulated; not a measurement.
{"series": "Ordered monolayers: R = undecyl; bare monoclinic ZrO₂(-111); 4.51 molecules per nm²", "what_changes": "the head", "about": "These values are gathered from the members' own records, and the series may have further members that aren't given here. A pair of members is compared in the methods that have both. The methods disagree on it if two put it in opposite orders, each by more than any stated margin, and it's otherwise too close to tell if one is within that margin. Signs are counted likewise. A percentage is null where the mean size is within the margin. Agreement between methods doesn't show that they're right.", "quantities": [{"quantity": "the energy of the equation, per molecule, in eV", "methods_and_checks": ["Plane-wave PAW DFT in VASP 6.6.1, at 0 K with no vibrations. rev-vdW-DF2 relaxed the structures, and r²SCAN+rVV10, optB88-vdW and BEEF-vdW are single points on those. These calculations missed our marks against measured monolayers, as their changes of work function are off by 69 to 87%, mostly too negative, and their energies are unchecked. A second, harder search of 55 random layers found a packing over 0.1 eV lower for 3 of them, by up to 0.3 eV (16%). It moved their changes of work function, which depend strongly on the packing, by about 0.14 eV (12%) on average, and by up to 1.6 eV."], "members": [{"member": "R–COOH → RCOO* + H*", "rev-vdW-DF2": -2.73, "r²SCAN+rVV10": -2.95, "optB88-vdW": -3.23, "BEEF-vdW": -2.07}, {"member": "R–PO(OH)₂ → RPO₃H* + H*", "note": "A proton has passed between the cell's heads, which hold 0 and 2 acidic H, so the equation gives only their average form.", "rev-vdW-DF2": -3.31, "r²SCAN+rVV10": -3.62, "optB88-vdW": -3.82, "BEEF-vdW": -2.43}, {"member": "R–SH → RS* + H*", "note": "Protons moved as it relaxed. In each cell the molecules have given 1 to the face, where by the equation they give 2. The values are of the relaxed structure.", "rev-vdW-DF2": -1.94, "r²SCAN+rVV10": -2.1, "optB88-vdW": -2.38, "BEEF-vdW": -1.23}], "agreement": {"margin": 0.1, "all methods": {"on_each_member's_sign": {"agree": 3, "disagree": 0}, "on_each_pair's_order": {"agree": 3, "disagree": 0}}, "r²SCAN+rVV10 against rev-vdW-DF2": {"on_each_member's_sign": {"agree": 3, "disagree": 0}, "on_each_pair's_order": {"agree": 3, "disagree": 0}, "mean_difference": -0.23, "mean_absolute_difference_as_percent_of_the_mean_size": 8.6, "mean_absolute_difference_in_changes_between_members_as_percent_of_their_mean_size": 10.9}, "optB88-vdW against rev-vdW-DF2": {"on_each_member's_sign": {"agree": 3, "disagree": 0}, "on_each_pair's_order": {"agree": 3, "disagree": 0}, "mean_difference": -0.483, "mean_absolute_difference_as_percent_of_the_mean_size": 18.2, "mean_absolute_difference_in_changes_between_members_as_percent_of_their_mean_size": 5.1}, "BEEF-vdW against rev-vdW-DF2": {"on_each_member's_sign": {"agree": 3, "disagree": 0}, "on_each_pair's_order": {"agree": 3, "disagree": 0}, "mean_difference": 0.75, "mean_absolute_difference_as_percent_of_the_mean_size": 28.2, "mean_absolute_difference_in_changes_between_members_as_percent_of_their_mean_size": 16.1}}}, {"quantity": "the change of work function, in eV", "methods_and_checks": ["Plane-wave PAW DFT in VASP 6.6.1, at 0 K with no vibrations. rev-vdW-DF2 relaxed the structures, and r²SCAN+rVV10, optB88-vdW and BEEF-vdW are single points on those. These calculations missed our marks against measured monolayers, as their changes of work function are off by 69 to 87%, mostly too negative, and their energies are unchecked. A second, harder search of 55 random layers found a packing over 0.1 eV lower for 3 of them, by up to 0.3 eV (16%). It moved their changes of work function, which depend strongly on the packing, by about 0.14 eV (12%) on average, and by up to 1.6 eV."], "members": [{"member": "R–COOH → RCOO* + H*", "rev-vdW-DF2": -1.25, "r²SCAN+rVV10": -1.23, "optB88-vdW": -1.24, "BEEF-vdW": -1.13}, {"member": "R–PO(OH)₂ → RPO₃H* + H*", "note": "A proton has passed between the cell's heads, which hold 0 and 2 acidic H, so the equation gives only their average form.", "rev-vdW-DF2": -0.83, "r²SCAN+rVV10": -0.76, "optB88-vdW": -0.82, "BEEF-vdW": -0.72}, {"member": "R–SH → RS* + H*", "note": "Protons moved as it relaxed. In each cell the molecules have given 1 to the face, where by the equation they give 2. The values are of the relaxed structure.", "rev-vdW-DF2": -0.67, "r²SCAN+rVV10": -0.61, "optB88-vdW": -0.66, "BEEF-vdW": -0.61}], "agreement": {"margin": 0.3, "all methods": {"on_each_member's_sign": {"agree": 3, "disagree": 0}, "on_each_pair's_order": {"agree": 2, "disagree": 0, "too_close_to_tell": 1}}, "r²SCAN+rVV10 against rev-vdW-DF2": {"on_each_member's_sign": {"agree": 3, "disagree": 0}, "on_each_pair's_order": {"agree": 2, "disagree": 0, "too_close_to_tell": 1}, "mean_difference": 0.05, "mean_absolute_difference_as_percent_of_the_mean_size": 5.5, "mean_absolute_difference_in_changes_between_members_as_percent_of_their_mean_size": 8.6}, "optB88-vdW against rev-vdW-DF2": {"on_each_member's_sign": {"agree": 3, "disagree": 0}, "on_each_pair's_order": {"agree": 2, "disagree": 0, "too_close_to_tell": 1}, "mean_difference": 0.01, "mean_absolute_difference_as_percent_of_the_mean_size": 1.1, "mean_absolute_difference_in_changes_between_members_as_percent_of_their_mean_size": 0.0}, "BEEF-vdW against rev-vdW-DF2": {"on_each_member's_sign": {"agree": 3, "disagree": 0}, "on_each_pair's_order": {"agree": 2, "disagree": 0, "too_close_to_tell": 1}, "mean_difference": 0.0967, "mean_absolute_difference_as_percent_of_the_mean_size": 10.5, "mean_absolute_difference_in_changes_between_members_as_percent_of_their_mean_size": 10.3}}}]}